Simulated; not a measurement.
{"formula": "MgNb2S4", "space_group": "Pnnm", "property": "lattice thermal conductivity", "of": {"temperature_K": 600}, "method": {"name": "the phonons' Boltzmann equation with three-phonon, four-phonon and isotope scattering, and wave-like tunnelling between branches, on forces from r²SCAN", "program": "The DFT code, phono3py 4.13 and FourPhonon 1.3, with our own scripts for the force constants", "known_error": "In our test of r²SCAN near 300 K on 44 crystals that are bonded in three dimensions, it lay typically 13% above single crystals' measured values and 50% above polycrystals', and one in ten was off by a factor of 2."}, "notes": ["The crystal is taken as perfectly ordered, and any mixing of its elements on one kind of site, as in a solid solution, would usually lower the conductivity, and greatly if their masses differ widely.", "The conductivity is a mean over directions, for the perfect lattice as it is at 0 K, whether or not that survives to this temperature.", "The force constants were fitted to the forces in 100 randomly displaced supercells, with Born charges found by perturbation theory with r²SCAN.", "The strongest bonds set the cubic forces' share, which says little of a loosely held atom.", "The carriers' medians are weighted by the heat that each mode carries, and that of the free path needn't be the product of the other two. These medians follow whichever modes still carry the heat, so more scattering can raise them.", "The carriers' speed along a direction is only its part that way, and the figures that name no direction are of the mean.", "Branches are counted from the lowest at each wavevector.", "The phonons' mesh has 675 wavevectors, and a listed mode's share of the heat is that of all its equivalent wavevectors together. The modes nearest Γ also stand for the longer waves that the mesh misses, so their shares, and those of the lowest frequencies, depend on the mesh.", "Tunnelling between branches is in the conductivity, and is left out of the shares of the heat and of the medians.", "An element's sites are numbered in the order in which the structure lists them.", "Wavevectors q are in the reciprocal axes of the conventional cell."], "structure": {"cell": {"a": 5.802, "b": 12.895, "c": 3.386}, "sites": [["Mg", "2a", 0, 0, 0], ["Nb", "4g", 0.0077, 0.2519, 0], ["S", "4g", 0.3273, 0.8714, 0], ["S", "4g", 0.3261, 0.6275, 0]], "relaxed_in": "r²SCAN", "starting_structure": "a guess, made by putting other elements into another crystal's structure, and relaxing or resizing it with learned potentials"}, "values": {"conductivity_W_per_m_K": 6.8, "conductivity_by_axis_W_per_m_K": {"a": 8.3, "b": 2.3, "c": 9.7}, "isotopically_pure_conductivity_W_per_m_K": 6.8, "conductivity_in_100_nm_grains_W_per_m_K": 5.0, "conductivity_by_axis_within_one_100_nm_grain_W_per_m_K": {"a": 5.9, "b": 1.7, "c": 7.4}, "frequency_below_which_heat_is_carried_in_100_nm_grains_cm-1": {"50%": 111, "90%": 173}, "percent_of_heat_by_the_lowest_three_branches_in_100_nm_grains": 45, "lattice_thermal_diffusivity_mm2_per_s": 3.1, "isochoric_heat_capacity_MJ_per_m3_K": 2.2, "heat_carriers": {"median_free_path_nm": 21, "median_speed_km_per_s": 3.5, "median_lifetime_ps": 6.0, "percent_of_heat_capacity_that_carries_half_the_heat": 2.1}, "heat_carriers_along_the_best_direction": {"median_speed_km_per_s": 2.8, "median_lifetime_ps": 5.4, "percent_of_heat_capacity_that_carries_half_the_heat": 1.8}, "heat_carriers_along_the_worst_direction": {"median_speed_km_per_s": 2.1, "median_lifetime_ps": 8.8, "percent_of_heat_capacity_that_carries_half_the_heat": 0.42}, "frequency_below_which_heat_is_carried_cm-1": {"50%": 97, "90%": 164}, "percent_of_heat_by_frequency_cm-1": {"0 to 40": 10, "40 to 60": 14, "60 to 80": 12, "80 to 100": 16, "100 to 120": 11, "120 to 140": 13, "140 to 160": 12, "160 to 180": 5, "180 to 200": 2, "over 200": 5}, "percent_of_heat_by_branch": {"1": 12, "2": 20, "3": 21, "4": 8, "5": 13, "6": 8, "7 to 42": 18}, "modes_that_carry_the_most_heat": [{"branch": 3, "at": "q = (1/9, 0, 0)", "equivalent_wavevectors": 2, "frequency_cm-1": 43, "speed_km_per_s": 6.6, "lifetime_ps": 55, "percent_of_heat": 3.6}, {"branch": 3, "at": "q = (1/9, 0, 1/15)", "equivalent_wavevectors": 4, "frequency_cm-1": 61, "speed_km_per_s": 6.4, "lifetime_ps": 25, "percent_of_heat": 2.5}, {"branch": 3, "at": "q = (0, 0, 1/15)", "equivalent_wavevectors": 2, "frequency_cm-1": 45, "speed_km_per_s": 6.7, "lifetime_ps": 34, "percent_of_heat": 2.3}, {"branch": 2, "at": "q = (0, 0, 1/15)", "equivalent_wavevectors": 2, "frequency_cm-1": 27, "speed_km_per_s": 4.1, "lifetime_ps": 59, "percent_of_heat": 1.5}, {"branch": 2, "at": "q = (1/9, 0, 0)", "equivalent_wavevectors": 2, "frequency_cm-1": 26, "speed_km_per_s": 4.0, "lifetime_ps": 57, "percent_of_heat": 1.3}, {"branch": 3, "at": "q = (0, 1/5, 0)", "equivalent_wavevectors": 2, "frequency_cm-1": 29, "speed_km_per_s": 5.5, "lifetime_ps": 38, "percent_of_heat": 1.3}, {"branch": 3, "at": "q = (1/9, 1/5, 1/15)", "equivalent_wavevectors": 8, "frequency_cm-1": 65, "speed_km_per_s": 5.7, "lifetime_ps": 8.9, "percent_of_heat": 1.2}, {"branch": 2, "at": "q = (1/9, 0, 1/15)", "equivalent_wavevectors": 4, "frequency_cm-1": 38, "speed_km_per_s": 4.0, "lifetime_ps": 28, "percent_of_heat": 1.1}], "heat_capacity_weighted_anharmonic_linewidth_percent_of_frequency": 1.5, "cubic_forces_at_classical_thermal_displacements_percent_of_harmonic": 19, "four_phonon_percent_of_heat_carrying_phonons_scattering": 6, "tunnelling_percent_of_conductivity": 3}, "ground_state": {"method": "r²SCAN", "program": "dft", "energy_above_hull_meV_per_atom": 0, "magnetic_order": "none"}, "notes_on_the_results": {"notes": ["The conductivity would be 7% higher without four-phonon scattering, and 1% lower in the relaxation-time approximation.", "Our own correction for the longest sound waves, which phono3py's mesh samples poorly, gives 9% of the conductivity.", "The grains' walls are taken to scatter every phonon. The conductivity in grains includes 0.21 W/(m K) of tunnelling, which was calculated again with the walls' scattering added to the modes' widths. The values by axis within one grain include tunnelling.", "Tunnelling isn't calculated again for the mean values without four-phonon scattering and with one isotope of each element, but is held at 0.21 W/(m K).", "By the fitted force constants, the lowest optical mode at Γ is 59 cm⁻¹, moving the atoms mostly along c, with 64% of its kinetic energy on Nb and 36% on S (21% on S1 and 15% on S2); and the lowest mode of the waves that double the cell, at q = (0, 1/2, 0), is 40 cm⁻¹, moving the atoms mostly along c, with 58% of its kinetic energy on Nb and 37% on S (20% on S1 and 17% on S2). Under 40 cm⁻¹ the fit can be off by tens of cm⁻¹, and can hide a weak instability. A mode can be low because its atoms are heavy, so these shares needn't show which atom is held most loosely.", "A separate calculation of its harmonic spectrum, by frozen waves, found no imaginary mode at its own wavevectors.", "The remaining notes are on the crystal's structure and ground state.", "At its size, the gap in r²SCAN is typically 20 to 40% too narrow, by our tests, and can be under half the real one."]}, "run_times": {"this_property": ["Drawing of randomly displaced supercells: 2 s on 4 vCPUs (AMD EPYC).", "r²SCAN single point, 104 runs: from 7 s (42 atoms, 10 k-points) to 28 s (70 atoms, 16 k-points) on 16 vCPUs, summing to 26 min.", "r²SCAN DFPT permittivity and Born charges with their ground state (14 atoms, 100 k-points, further k-points of its own for the field's response): 35 s on 16 vCPUs (AMD EPYC).", "phono3py and FourPhonon, phonon Boltzmann transport with three-phonon scattering and randomly sampled four-phonon processes, after a fit of force constants to given forces (14 atoms, 675 three-phonon q-points): 4.2 min on 16 vCPUs (AMD EPYC).", "Together these used 8.2 vCPU-hours."]}}